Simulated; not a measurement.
{"title": "Ordered monolayers of R–SH (R = biphenyl-4-yl) on bare Co(0001)", "method": "Plane-wave PAW DFT in VASP 6.6.1, at 0 K with no vibrations. rev-vdW-DF2 relaxed the structures, and r²SCAN+rVV10, optB88-vdW and BEEF-vdW are single points on those. The three vdW-DFs use VASP's recommended PAW datasets at 500 eV, and r²SCAN+rVV10 harder ones at 600 eV. The single points have real-space projectors, a dipole correction and on a metal a finer mesh of k-points than the relaxations. Smearing is Gaussian, of 0.15 eV on a metal and otherwise 0.03, and energies are extrapolated to none. At each density, rigid molecules with extended chains were packed from random starts, the learned potential PET-MAD-S with D3 relaxed and varied the best of those, and DFT relaxed the lowest few. The free molecule is the lowest of up to four conformers, with its chain extended. The face is a ferromagnet, with collinear spins.", "known_errors": "This kind of calculation missed our marks against measured monolayers, each of which was compared at its measured density, or else at the one with the lowest energy per molecule. For 33 layers the change of work function was off by 0.5 to 0.6 eV (69 to 87%, by the functional), mostly too negative, which is about as poor as guessing one value. Only 8 of those were measured from a clean face, and there rev-vdW-DF2 was off by 0.4 eV (56%). The tilts of 22 were off by 23° (109%), mostly too large. The thicknesses of 13 were off by 18%, and the densities of 18 by 19%, both mostly too small. The energies are unchecked. A second, harder search of 55 random layers found a packing over 0.1 eV lower for 3 of them, by up to 0.3 eV (16%). It moved their changes of work function, which depend strongly on the packing, by about 0.14 eV (12%) on average, and by up to 1.6 eV. Finer k-points moved 16 layers' energies by at most 0.02 eV (0.3% on average). The layer is a perfect crystal with at most three molecules in its cell, on a flat face. So small a cell can space the heads unevenly, which overstates a layer's crowding. A real layer has disordered chains, domains and pinholes, and may rebuild the face, as thiolates do on Cu, Ag and Au by binding adatoms. The search started from the stated form of the head, with acidic protons free to move, so another form may be lower. No barrier to forming the layer, or to its falling apart, was calculated. The energies leave out the entropy that a gas loses on binding, and any solvent, so they don't by themselves say which density forms. ", "face": {"name": "bare Co(0001)", "made": "The slab was cut from the bulk crystal, with 4 atomic layers. The lowest 2 are held at the bulk's places. It keeps the lattice constants of r²SCAN+rVV10, and was relaxed again in each layer's own cell."}, "molecule": {"formula": "C₁₂H₁₀S", "smiles": "Sc1ccc(cc1)c1ccccc1", "R": "biphenyl-4-yl"}, "equation": "R–SH → RS* + ½ H₂", "notation": "* marks what is on the face, and a negative energy is downhill from the clean face and the gas. A tilt is from the face's normal, and the thickness runs from the clean face's highest atom to each molecule's highest, both other than H, and is averaged over the cell's molecules. The change of work function is that of the vacuum level over the face, against that under the slab. The change of moment is the whole cell's spin less the clean slab's, and is uncertain by about 0.2 μB, a third of a thiolate's.", "layers": [{"molecules_per_nm²": 4.76, "area_per_molecule_Å²": 21.0, "molecules_in_the_cell": 2, "k_points": "4×10, and 3×7 in r²SCAN+rVV10", "energy_of_the_equation_per_molecule_eV": {"rev-vdW-DF2": -2.32, "r²SCAN+rVV10": -2.36, "optB88-vdW": -2.51, "BEEF-vdW": -1.63}, "energy_per_area_in_rev-vdW-DF2_eV_per_nm²": -11.1, "change_of_work_function_eV": {"rev-vdW-DF2": -1.84, "r²SCAN+rVV10": -1.89, "optB88-vdW": -1.77, "BEEF-vdW": -1.64}, "change_of_moment_per_molecule_μB": {"rev-vdW-DF2": -0.5, "r²SCAN+rVV10": -0.1, "optB88-vdW": -0.5, "BEEF-vdW": -0.4}, "work_function_of_the_clean_slab_eV": {"rev-vdW-DF2": 5.23, "r²SCAN+rVV10": 5.11, "optB88-vdW": 5.23, "BEEF-vdW": 5.14}, "tilt_of_each_tail_degrees": [13, 12], "thickness_Å": 10.4, "each_molecule's_bonds_to_the_face_Å": ["S–Co 2.17, S–Co 2.19, S–Co 2.25", "S–Co 2.18, S–Co 2.20, S–Co 2.24"], "packings_relaxed_with_the_potential": 78, "DFT's_other_packings_above_it_eV_per_molecule": [0.05, 0.1]}, {"molecules_per_nm²": 3.81, "area_per_molecule_Å²": 26.3, "molecules_in_the_cell": 2, "k_points": "4×8, and 3×6 in r²SCAN+rVV10", "energy_of_the_equation_per_molecule_eV": {"rev-vdW-DF2": -2.36, "r²SCAN+rVV10": -2.38, "optB88-vdW": -2.56, "BEEF-vdW": -1.7}, "energy_per_area_in_rev-vdW-DF2_eV_per_nm²": -9.0, "change_of_work_function_eV": {"rev-vdW-DF2": -1.47, "r²SCAN+rVV10": -1.51, "optB88-vdW": -1.42, "BEEF-vdW": -1.27}, "change_of_moment_per_molecule_μB": {"rev-vdW-DF2": -0.6, "r²SCAN+rVV10": 0.0, "optB88-vdW": -0.6, "BEEF-vdW": -0.5}, "work_function_of_the_clean_slab_eV": {"rev-vdW-DF2": 5.23, "r²SCAN+rVV10": 5.12, "optB88-vdW": 5.23, "BEEF-vdW": 5.14}, "tilt_of_each_tail_degrees": [38, 35], "thickness_Å": 8.9, "each_molecule's_bonds_to_the_face_Å": ["S–Co 2.22, S–Co 2.26, S–Co 2.31", "S–Co 2.18, S–Co 2.20, S–Co 2.58"], "packings_relaxed_with_the_potential": 78, "DFT's_other_packings_above_it_eV_per_molecule": [0.02, 0.02]}, {"molecules_per_nm²": 3.17, "area_per_molecule_Å²": 31.5, "molecules_in_the_cell": 1, "k_points": "7×9, and 5×6 in r²SCAN+rVV10", "energy_of_the_equation_per_molecule_eV": {"rev-vdW-DF2": -2.43, "r²SCAN+rVV10": -2.46, "optB88-vdW": -2.59, "BEEF-vdW": -1.65}, "energy_per_area_in_rev-vdW-DF2_eV_per_nm²": -7.7, "change_of_work_function_eV": {"rev-vdW-DF2": -1.38, "r²SCAN+rVV10": -1.44, "optB88-vdW": -1.34, "BEEF-vdW": -1.21}, "change_of_moment_per_molecule_μB": {"rev-vdW-DF2": -0.8, "r²SCAN+rVV10": 0.2, "optB88-vdW": -0.9, "BEEF-vdW": -0.6}, "work_function_of_the_clean_slab_eV": {"rev-vdW-DF2": 5.23, "r²SCAN+rVV10": 5.14, "optB88-vdW": 5.23, "BEEF-vdW": 5.14}, "tilt_of_each_tail_degrees": [46], "thickness_Å": 7.7, "each_molecule's_bonds_to_the_face_Å": ["S–Co 2.17, S–Co 2.21, S–Co 2.50"], "packings_relaxed_with_the_potential": 54, "DFT's_other_packings_above_it_eV_per_molecule": [0.11, 0.28]}], "between_the_densities": {"molecules_per_nm²_with_the_lowest_energy_per_molecule": {"rev-vdW-DF2": 3.17, "r²SCAN+rVV10": 3.17, "optB88-vdW": 3.17, "BEEF-vdW": 3.81}, "one_density_is_within_0.05_eV_of_the_lowest_in_every_method": false, "energy_of_each_added_molecule_eV": {"from 3.17 to 3.81 per nm²": {"rev-vdW-DF2": -2.0, "r²SCAN+rVV10": -1.9, "optB88-vdW": -2.4, "BEEF-vdW": -2.0}, "from 3.81 to 4.76 per nm²": {"rev-vdW-DF2": -2.2, "r²SCAN+rVV10": -2.3, "optB88-vdW": -2.3, "BEEF-vdW": -1.3}}, "note": "An added molecule's energy is a small difference between two layers, which magnifies their errors several times."}, "structure_of_one_layer": {"molecules_per_nm²": 4.76, "cell_Å": [[-9.853, 0.0, 0.0], [0.0, -4.267, 0.0], [0.0, 0.0, 36.0]], "atoms_Å": ["Co -8.62 -0.71 1.00 held", "Co -7.39 -1.42 3.00 held", "Co -8.62 -0.71 5.03", "Co -7.36 -1.42 6.98", "Co -6.16 -0.71 1.00 held", "Co -4.93 -1.42 3.00 held", "Co -6.16 -0.71 5.01", "Co -4.96 -1.44 7.00", "Co -7.39 -2.84 1.00 held", "Co -6.16 -3.56 3.00 held", "Co -7.39 -2.84 5.04", "Co -6.17 -3.56 6.94", "Co -3.69 -0.71 1.00 held", "Co -2.46 -1.42 3.00 held", "Co -3.70 -0.71 5.06", "Co -2.42 -1.44 6.99", "Co -4.93 -2.84 1.00 held", "Co -3.69 -3.56 3.00 held", "Co -4.92 -2.83 5.02", "Co -3.70 -3.52 6.99", "Co -1.23 -0.71 1.00 held", "Co 0.00 -1.42 3.00 held", "Co -1.23 -0.72 5.02", "Co -0.03 -1.41 6.99", "Co -2.46 -2.84 1.00 held", "Co -1.23 -3.56 3.00 held", "Co -2.47 -2.84 5.02", "Co -1.24 -3.55 6.94", "Co 0.00 -2.84 1.00 held", "Co -8.62 -3.56 3.00 held", "Co 0.00 -2.84 5.04", "Co -8.62 -3.59 7.00", "S -3.62 -4.96 8.65", "C -3.18 -4.65 10.34", "C -2.08 -5.31 10.90", "C -1.79 -5.14 12.25", "C -2.59 -4.33 13.09", "C -3.67 -3.66 12.48", "C -3.97 -3.81 11.13", "C -2.30 -4.21 14.54", "C -3.12 -3.44 15.38", "C -2.86 -3.32 16.75", "C -1.76 -3.97 17.31", "C -0.93 -4.74 16.50", "C -1.20 -4.86 15.13", "H -1.46 -5.95 10.27", "H -0.94 -5.69 12.65", "H -4.30 -2.98 13.07", "H -4.81 -3.27 10.69", "H -3.99 -2.92 14.99", "H -3.52 -2.71 17.36", "H -1.55 -3.87 18.38", "H -0.07 -5.26 16.91", "H -0.53 -5.48 14.54", "S -8.56 -2.13 8.65", "C -8.12 -2.19 10.37", "C -8.90 -2.93 11.27", "C -8.59 -2.91 12.63", "C -7.51 -2.16 13.13", "C -6.73 -1.45 12.20", "C -7.02 -1.46 10.84", "C -7.22 -2.09 14.59", "C -6.12 -1.37 15.09", "C -5.86 -1.31 16.46", "C -6.68 -1.97 17.37", "C -7.78 -2.69 16.89", "C -8.04 -2.75 15.53", "H -9.73 -3.53 10.90", "H -9.21 -3.52 13.29", "H -5.88 -0.85 12.53", "H -6.41 -0.89 10.13", "H -5.45 -0.83 14.42", "H -5.00 -0.72 16.81", "H -6.47 -1.92 18.44", "H -8.44 -3.22 17.59", "H -8.91 -3.32 15.20"]}, "run_times": ["rev-vdW-DF2 relaxation of a molecule in VASP, with the learned potential PET-MAD-S choosing the steps (23 atoms): 359 s on 32 vCPUs (AMD EPYC).", "single points of a molecule in VASP, in rev-vdW-DF2, optB88-vdW, BEEF-vdW (23 atoms): 350 s on 32 vCPUs (AMD EPYC).", "single points of a molecule in VASP, in r²SCAN+rVV10 (23 atoms): 216 s on 32 vCPUs (Intel Xeon).", "rev-vdW-DF2 relaxation of a molecule in VASP, with the learned potential PET-MAD-S choosing the steps (2 atoms): 160 s on 8 vCPUs (AMD EPYC).", "single points of a molecule in VASP, in rev-vdW-DF2, optB88-vdW, BEEF-vdW (2 atoms): 206 s on 8 vCPUs (AMD EPYC).", "single points of a molecule in VASP, in r²SCAN+rVV10 (2 atoms): 183 s on 8 vCPUs (AMD EPYC).", "search over packings with the learned potential PET-MAD-S and D3, 2 runs (76 to 84 atoms): 349 to 797 s each on 32 vCPUs (AMD EPYC).", "rev-vdW-DF2 relaxation in VASP, with the learned potential PET-MAD-S choosing the steps, 6 runs (76 to 84 atoms): 2,281 to 15,177 s each on 32 vCPUs (AMD EPYC).", "rev-vdW-DF2 relaxation in VASP, with the learned potential PET-MAD-S choosing the steps, 14 runs (24 to 46 atoms): 2,120 to 12,252 s each on 16 vCPUs (AMD EPYC, Intel Xeon).", "single points in VASP, in rev-vdW-DF2, optB88-vdW, BEEF-vdW, with spin, 16 runs (24 to 84 atoms): 3,099 to 13,202 s each on 32 vCPUs (AMD EPYC, Intel Xeon).", "single points in VASP, in r²SCAN+rVV10, with spin, 6 runs (24 to 84 atoms): 3,907 to 17,358 s each on 32 vCPUs (AMD EPYC, Intel Xeon).", "search over packings with the learned potential PET-MAD-S and D3 (46 atoms): 316 s on 16 vCPUs (AMD EPYC)."]}